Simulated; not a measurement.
{"property": "migration barrier, by several methods", "host": "Si", "host_structure": "diamond-cubic", "defect": "interstitial Ta", "charge": 0, "unpaired_electrons": 1, "definition": "The highest point of the lowest path that was found on which the guest can travel without end in at least one direction, counted from the defect's lowest form (a form is a relaxed local minimum), at a fixed charge and spin. As for diffusion in equilibrium, the path needn't pass through that form, though a guest that starts there has to get out of it first. The guest may take a host atom's site while that atom stays beside it (within 3.3 Å for the lowest form, unless the path has a lower one, and about 4.7 Å on the way, or 0.3 Å more in the larger cell). It leaves out the energy to form the defect, and any trapping at others. That path is r²SCAN's, for travel in all three dimensions. A rough first look in r²SCAN tried the charges +2, +1 and 0. This one was taken as the lowest of those over part of the gap. It needn't be the stable one at a given Fermi level.", "in_every_method": "The structures are r²SCAN's, in fixed supercells on the host's r²SCAN lattice, and the other methods' values are at those. A method shares the doubts of those that it builds on. There is no zero-point, thermal or spin–orbit term, and the two functionals have no added dispersion term. The number of unpaired electrons is held.", "check_against_measurements": "The measured barriers were of guests and vacancies, mostly in silicon, all under 2.1 eV, and none of a halogen. RPA+ and CCSD(T) came no nearer than r²SCAN. The search can miss a lower form or path, which no later method would mend, and a measured barrier can include trapping or be along a harder direction.", "methods": [{"method": "r²SCAN", "program": "dft", "how": "Plane-wave PAW DFT, on the host's r²SCAN lattice, with the supercell fixed and all atoms free. Forms were relaxed from many starts and joined by climbing-image elastic bands, in r²SCAN at 420 eV, in 64 sites with 2×2×2 k-points. The search then went on from its low forms and hops in 216 sites with one mean-value k-point. In all it took 99 relaxations and 43 bands in r²SCAN. r²SCAN's barrier is from single points on the deciding structures, at 520 eV with 2×2×2 k-points. Those runs were made earlier, and aren't among the times below.", "known_error": "It missed 20 measured barriers in covalent semiconductors by 0.11 eV on average (at worst 0.75 too low).", "doubts": ["Some of these results are doubtful; see the notes after them."], "barrier_eV": 2.57, "notes_on_the_results": {"doubts": ["If the spin changes on the way, to 3 unpaired electrons, the barrier in r²SCAN could be as low as 2.43 eV. The crossing between the spins wasn't calculated.", "If the spin changes on the way, to 3 unpaired electrons, the barrier in HSE06 could be as low as 2.36 eV. The crossing between the spins wasn't calculated. That was in the earlier runs, in which HSE06 also relaxed the structures."]}}, {"method": "HSE06", "program": "dft", "how": "r²SCAN's value, plus the change from r²SCAN to HSE06 in self-consistent single points, in 64 sites at 520 eV with 2×2×2 k-points.", "known_error": "It missed 20 measured barriers in covalent semiconductors by 0.14 eV on average (at worst 0.76 too low).", "barrier_eV": 2.58}, {"method": "RPA+ on r²SCAN's orbitals", "program": "dft", "how": "r²SCAN's value, plus the change from r²SCAN to exact exchange with random-phase correlation and a local short-range correction, evaluated once on r²SCAN's orbitals. That is for the whole cell of 64 sites at 500 eV, without the cores' correlation, at the one k-point (½, ½, 0).", "known_error": "It missed 19 measured barriers in covalent semiconductors by 0.11 eV on average (at worst 0.78 too low). Another k-point moved its change by up to 0.24 eV in a test with a small gap, and by 0.03 or less in four others.", "doubts": ["Some of these results are doubtful; see the notes after them."], "barrier_eV": 2.68, "each_run_with_its_scf": ["8.1 minutes on 32 vCPUs, with 16 GiB", "7.2 minutes on 32 vCPUs, with 17 GiB"], "notes_on_the_results": {"doubts": ["r²SCAN's gap at that k-point is only 0.42 eV in one structure, and the RPA is unsure at small gaps.", "r²SCAN's own value at that k-point differs by 0.48 eV from that with the cell's usual sampling, so the defect's levels disperse or its state differs."]}}, {"method": "RPA+ on HSE06's orbitals", "program": "dft", "how": "HSE06's value, plus the change from HSE06 to exact exchange with random-phase correlation and a local short-range correction, evaluated once on HSE06's orbitals. That is for the whole cell of 64 sites at 500 eV, without the cores' correlation, at the one k-point (½, ½, 0).", "known_error": "It missed 20 measured barriers in covalent semiconductors by 0.11 eV on average (at worst 0.77 too low). Other k-points moved its change by up to 0.05 eV in five hops in Si and Ge.", "doubts": ["Some of these results are doubtful; see the notes after them."], "barrier_eV": 2.63, "each_run_with_its_scf": ["10.5 minutes on 32 vCPUs, with 25 GiB", "10.9 minutes on 32 vCPUs, with 25 GiB"], "notes_on_the_results": {"doubts": ["HSE06's own value at that k-point differs by 0.44 eV from that with the cell's usual sampling, so the defect's levels disperse or its state differs.", "The program warned of gap_may_close, as given below."]}}, {"method": "CCSD(T) embedded in RPA+", "program": "dft", "how": "The value in RPA+ on HSE06's orbitals, plus the change when coupled cluster with singles, doubles and perturbative triples replaces it for 57 electrons on and around 1 Ta and 7 Si, in the same cell and at the same k-point. It keeps about 8 to 11 virtual natural orbitals for each occupied one, with an MP2 correction for more. The rest of the crystal stays in RPA+.", "known_error": "It missed 20 measured barriers in covalent semiconductors by 0.11 eV on average (at worst 0.73 too low). A larger region or more virtual orbitals moved it by up to 0.03 eV in five simple closed-shell hops.", "doubts": ["Some of these results are doubtful; see the notes after them."], "barrier_eV": 2.79, "each_run_with_its_scf_and_rpa": ["58.3 minutes on 60 vCPUs, with 85 GiB", "54.1 minutes on 60 vCPUs, with 83 GiB"], "notes_on_the_results": {"doubts": ["The program warned of embedding_orbital_count_uncertain and gap_may_close, as given below."]}}], "warnings_in_those_runs": {"gap_may_close": "In an SCF for embedding: The band gap may be spurious or overestimated because this calculation uses exact exchange with too few k-points.", "correlation_precision": "With these settings, the correlated method runs partly below double precision.", "embedding_orbital_count_uncertain": "The ccsd_t region doesn't have a well-defined number of occupied orbitals, so its energy can jump between runs."}, "structures": {"about": "r²SCAN's places in the smaller cell, in Å, of the atoms near the change, at the minimum and then at the saddle, where like atoms are paired by nearness. The saddle needn't lie beside the minimum, so the arrows needn't show a single hop, and an atom's periodic image may be nearer to the guest than the place that is shown. A star marks CCSD(T)'s region.", "unit_cell_ang": [[5.444, 0.0, 0.0], [0.0, 5.444, 0.0], [0.0, 0.0, 5.444]], "supercell_ang": [[0.0, -10.888, 0.0], [-10.888, 0.0, 0.0], [0.0, 0.0, -10.888]], "atoms": ["Ta* 0.00 0.00 0.00 → 0.68 0.68 -0.67", "Si* -1.42 -1.39 1.44 → -1.30 -1.33 1.31", "Si* 1.39 1.42 1.44 → 1.31 1.52 1.56", "Si* 0.01 -0.01 -2.71 → 0.05 -0.16 -2.90", "Si* 2.76 -0.02 -0.01 → 2.92 -0.17 -0.04", "Si* -1.45 1.45 -1.38 → -1.55 1.53 -1.30", "Si* 1.46 -1.46 -1.41 → 1.43 -1.61 -1.41", "Si* -0.02 2.79 0.00 → -0.06 2.97 0.07", "Si 0.02 -2.76 -0.01 → 0.01 -2.80 0.01", "Si -2.79 0.02 0.00 → -2.75 0.02 0.02", "Si 0.00 0.00 2.81 → -0.01 0.02 2.76"]}, "run_times": ["r²SCAN single point, in the DFT code, 2 runs (65 atoms): 27 to 38 s each on 16 vCPUs (AMD EPYC).", "HSE06 single point, in the DFT code, 2 runs (65 atoms): 232 to 413 s each on 16 vCPUs (AMD EPYC).", "RPA+ single point on r²SCAN's orbitals, in the DFT code, 2 runs (65 atoms): 433 to 485 s each on 32 vCPUs (AMD EPYC).", "RPA+ single point on HSE06's orbitals, in the DFT code, 2 runs (65 atoms): 631 to 656 s each on 32 vCPUs (AMD EPYC).", "CCSD(T) within RPA+ single point on HSE06's orbitals, in the DFT code, 2 runs (65 atoms): 3,246 to 3,500 s each on 60 vCPUs (Intel Xeon)."]}